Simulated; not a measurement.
{"material": "I4/mcm Nb₅Si₃(110) on Pm-3m CsPbCl₃(110)", "family": "metals on semiconductors and insulators", "design": {"substrate": "CsPbCl3", "film": "Nb5Si3", "fit": 1}, "method": "One abrupt interface between two stoichiometric slabs in vacuum, at 0 K, with the film strained to the substrate. Indices are on the axes of each space group's standard setting. Each crystal was relaxed beforehand in r²SCAN+rVV10 in VASP. The learned potential PET-MAD ranked its faces and endings, and with D3 chose the arrangement, and but for magnetic metals and some other magnets set the film's thinning and inner displacements and each slab's far face, which DFT holds as they are. r²SCAN+rVV10 in our DFT code (PAW, 480 eV, dipole correction) relaxed up to 6 Å on each side of the interface, and the same atoms of each slab alone, for up to three pairs of endings. The values are those of the pair with the highest work of separation less the cost of its two cuts, which is the potential's less what the bare slabs gain in DFT. Band edges are those of the unstrained bulk crystals in HSE06, plus any spin–orbit shift, lined up by the atoms' potentials in each slab's middle, and followed to the interface along any field there. The spin–orbit shifts of CsPbCl₃ are HSE06's own, on that build. They're how far the whole zone's edges move, against the mean potential, when the coupling is turned on.", "check_against_measurements": {"summary": "The barriers were compared with published measurements on 249 pairs, whatever face was measured and with a pair's two barriers related by its measured gap, and were 0.45 eV off for electrons and 0.53 for holes (root mean square), with the largest misses on wide gaps. Their differences between two substrates under one metal beat predicting none, though for electrons only narrowly without the gaps of over 5 eV, but those between two metals on one substrate didn't: they were 0.44 eV off against 0.38, though 70% of those measured at 0.2 eV or more had the right sign. The works were compared with those of 62 pairs, mostly from liquid drops on ceramics or glass and then raised by 28% (the median by which the solid metals' calculated surface energies exceed their liquids' measured surface tensions), and were 0.76 J/m² too high on average, most of all on nitrides, SiC and diamond, and their differences were worse than predicting none (1.04 against 0.54 J/m²). The dipole is unchecked. Where two metals' barriers were calculated to differ by 0.65 eV or more, the measured difference was typically a third of that, so a ranking of metals is the calculation's, and may not hold in real contacts. The 25 electron barriers that were calculated at 0.6 eV or less, with 1.5 eV or more for holes, were 0.5 eV too low on average. About a fifth of the library was added after this comparison: most of its magnets, ordered alloys and semimetals, every crystal of over 24 atoms, and those with Pr, Nd or a noble gas. Eleven electron barriers with those metals, seven of them Cr's, were then 0.77 eV off, or 0.43 without Cr on BN, which was 2.2 eV too low. Three more were stopped unfinished.", "properties": {"electron barrier": {"bar": "missed, with an error in a change of substrate of 0.63 eV, against a bar of 0.40 and 1.31 for predicting no change", "least_change_taken_as_resolved": "0.65 eV"}, "hole barrier": {"bar": "missed, with an error in a change of substrate of 0.80 eV, against a bar of 0.40 and 1.71 for predicting no change", "least_change_taken_as_resolved": "0.8 eV"}}, "failed": {"a barrier's change between two metals on one substrate": "an error of 0.44 eV, against a bar of 0.40 and 0.38 for predicting no change", "work of separation": "an error in a change of 1.04 J/m², against a bar of 0.45 and 0.54 for predicting no change"}}, "known_limit": "Against measurements of liquid metals on crystals with a gap, this method's works of separation did worse than predicting no change. They are those of ideal, clean faces, and can be many times the measured ones, above all on diamond, SiC and nitrides.", "warnings": ["Nothing tests how far the two crystals would react in time, or whether this interface could be grown. Other faces, endings or oxygen contents can give very different values."], "caution": "Some of these results are doubtful; see the notes after them.", "substrate": {"formula": "CsPbCl3", "space_group": "Pm-3m", "lattice_lengths_A": [5.625, 5.625, 5.625], "face": "(110)", "cells_in_the_ending": 1, "outer_planes_before_relaxing": "Cl, CsPbCl at 2.0 Å (the cut goes through a plane of Cl₂, and leaves it partly filled, with Cl)", "on_the_relaxed_bare_face": "each element's outermost atom lies at a depth of 0.0 Å for Cl, 1.1 Å for Pb and 1.6 Å for Cs", "hse06_gap_eV": 1.34, "r2scan_rvv10_gap_without_spin_orbit_coupling_eV": 2.31, "spin_orbit_coupling_included": true, "bare_ionisation_energy_eV": 5.37, "bare_electron_affinity_eV": 4.03}, "film": {"formula": "Nb5Si3", "space_group": "I4/mcm", "lattice_lengths_A": [10.031, 10.031, 5.051], "face": "(110)", "cells_in_the_ending": 1, "outer_planes_before_relaxing": "Nb₂, Nb₂Si at 1.0 Å, Si₂ at 2.1 Å", "on_the_relaxed_bare_face": "each element's outermost atom lies at a depth of 0.0 Å for Nb and 0.6 Å for Si", "note": "The lattice lengths are the unstrained crystal's, and the bare levels the strained film's.", "bare_work_function_eV": 4.07}, "fit": "4 cells of Nb₅Si₃(110) on 3 of CsPbCl₃(110), with [001] along [1-11], in 134.2 Å² and 203 atoms; the film is strained by −2.9% and −3.6% in the plane and +2.1% along its normal", "values": {"electron_barrier_eV": 1.36, "hole_barrier_eV": -0.02, "work_of_separation_J_per_m2": 1.34, "shortest_distance_across_A": 2.36, "interface_dipole_eV": -1.32}, "standard_errors": {"electron_barrier_eV": 0.2, "hole_barrier_eV": 0.2, "interface_dipole_eV": 0.2}, "definitions": {"electron_barrier_eV": "The substrate's conduction edge less the Fermi level.", "hole_barrier_eV": "The Fermi level less the substrate's valence edge.", "work_of_separation_J_per_m2": "The energy to part the interface into two relaxed slabs, with the film still strained.", "shortest_distance_across_A": "The shortest distance between an atom of the substrate and one of the film.", "interface_dipole_eV": "How far joining raises the film's levels against the substrate's, from where a common vacuum level puts them.", "standard_errors": "Rough allowances for tied endings, a field in a slab, charge in r²SCAN's bands or a semimetal's gap on the k-mesh. They aren't statistical, and leave out the method's own error."}, "search": ["the learned potential PET-MAD, with D3's dispersion, relaxed 30 placings of 3 pairs of endings, and has a work of separation of 1.32 J/m² for this one", "CsPbCl₃ ends, before relaxing and in one cell of its face, in Cl, CsPbCl at 2.0 Å (the cut goes through a plane of Cl₂, and leaves it partly filled, with Cl)", "Nb₅Si₃ ends, before relaxing and in one cell of its face, in Nb₂, Nb₂Si at 1.0 Å, Si₂ at 2.1 Å"], "other_endings": ["in the same DFT with Nb₅Si₃ ending in Nb₂Si₂, Nb₂ at 1.5 Å, Nb₂Si at 2.5 Å, which ranks 0.34 J/m² behind: electron barrier 0.21 eV, hole barrier 1.13 eV, dipole +0.17 eV and work of separation 0.98 J/m², with a bare work function of 4.41 eV for Nb₅Si₃ and Nb–Cl nearest across (its joined cell's furthest atom, of Cl, moved 3.34 Å; less sure, for a rearranged joined cell, a rearranged bare slab, the start of a reaction or of mixing and a slab that may have changed form)", "in the same DFT with Nb₅Si₃ ending in Si₂, Nb₂Si at 1.1 Å, Nb₂ at 2.1 Å, which ranks 0.53 J/m² behind: electron barrier 0.68 eV, hole barrier 0.67 eV, dipole +0.10 eV and work of separation 0.84 J/m², with a bare work function of 4.80 eV for Nb₅Si₃ and Nb–Cl nearest across (its joined cell's furthest atom, of Cl, moved 3.75 Å; less sure, for a rearranged joined cell, a rearranged bare slab, the start of a reaction or of mixing and a slab that may have changed form)"], "bonding": "shortest distance across 2.36 Å (Nb–Cl, the film's atom first); contacts within 1.17 times their covalent radii and 0.7 Å of both atoms' shortest: Nb–Cl 8.2 per nm² at 2.36–2.98 Å, Si–Pb 0.7 per nm² at 2.83 Å, Nb–Pb 5.2 per nm² at 3.02–3.39 Å", "structure": {"cell_A": [[5.625, 7.955, 0.0], [-11.25, 7.955, 0.0], [0.0, 0.0, 48.0]], "symbols": "Cl Cs Pb Cl Cl Cl Cs Pb Cl Cl Cl Cs Pb Cl Cl Cl Cs Pb Cl Cl Cl Cs Pb Cl Cl Cl Cs Pb Cl Cl Cl Cs Pb Cl Cl Cl Cs Pb Cl Cl Cl Cs Pb Cl Cl Cl Cs Pb Cl Cl Cl Cs Pb Cl Cl Cl Cs Pb Cl Cl Cl Cs Pb Cl Cl Cl Cs Pb Cl Cl Cl Cs Pb Cl Cl Nb Nb Si Si Nb Nb Si Nb Nb Si Si Nb Nb Si Nb Nb Nb Nb Si Si Nb Nb Si Nb Nb Si Si Nb Nb Si Nb Nb Nb Nb Si Si Nb Nb Si Nb Nb Si Si Nb Nb Si Nb Nb Nb Nb Si Si Nb Nb Si Nb Nb Si Si Nb Nb Si Nb Nb Nb Nb Si Si Nb Nb Si Nb Nb Si Si Nb Nb Si Nb Nb Nb Nb Si Si Nb Nb Si Nb Nb Si Si Nb Nb Si Nb Nb Nb Nb Si Si Nb Nb Si Nb Nb Si Si Nb Nb Si Nb Nb Nb Nb Si Si Nb Nb Si Nb Nb Si Si Nb Nb Si Nb Nb", "substrate_atoms": 75, "positions_from_the_learned_potential_A": [[-8.45, 6.74, 7.37], [-5.63, 7.99, 8.98], [-2.82, 12.26, 8.47], [-5.63, 12.11, 8.9], [-2.82, 9.81, 10.39], [-2.81, 13.5, 10.85], [-5.63, 11.93, 12.53], [-2.81, 7.96, 12.53], [-5.63, 7.96, 12.53], [-2.81, 13.92, 14.52], [-2.81, 9.94, 14.52], [-5.63, 7.96, 16.51], [-2.81, 11.93, 16.51], [-5.63, 11.93, 16.51], [-2.81, 9.94, 18.5], [-2.81, 13.92, 18.5], [-5.63, 11.93, 20.48], [-2.81, 7.96, 20.48], [-5.63, 7.96, 20.48], [-2.81, 13.7, 22.2], [-2.83, 9.76, 22.64], [-5.58, 7.57, 23.78], [-2.07, 8.95, 26.29], [-5.22, 11.77, 25.35], [-9.0, 6.5, 26.37], [2.81, 6.74, 7.37], [-0.0, 0.03, 8.98], [2.8, 4.31, 8.47], [-0.0, 4.16, 8.9], [-8.45, 9.81, 10.39], [2.82, 5.55, 10.85], [0.0, 3.98, 12.53], [-8.44, 7.96, 12.53], [0.0, 0.0, 12.53], [2.81, 5.97, 14.52], [-8.44, 9.94, 14.52], [0.0, 0.0, 16.51], [2.81, 3.98, 16.51], [0.0, 3.98, 16.51], [-8.44, 9.94, 18.5], [2.81, 5.97, 18.5], [0.0, 3.98, 20.48], [-8.44, 7.96, 20.48], [0.0, 0.0, 20.48], [2.77, 5.85, 22.42], [-8.39, 9.5, 22.97], [-5.59, 15.19, 23.73], [-8.17, 10.92, 26.05], [0.04, 2.25, 25.48], [2.77, 8.24, 25.83], [-2.82, 6.74, 7.37], [-0.0, 7.99, 8.98], [-2.82, 4.31, 8.47], [-5.63, 4.16, 8.9], [2.8, 9.81, 10.39], [-2.81, 5.55, 10.85], [-5.63, 3.98, 12.53], [2.81, 7.96, 12.53], [0.0, 7.96, 12.53], [-2.81, 5.97, 14.52], [-2.81, 1.99, 14.52], [-0.0, 7.96, 16.51], [-2.81, 3.98, 16.51], [-5.63, 3.98, 16.51], [-2.81, 1.99, 18.5], [-2.81, 5.97, 18.5], [-5.63, 3.98, 20.48], [2.81, 7.96, 20.48], [-0.0, 7.96, 20.48], [-3.0, 5.84, 22.33], [-2.67, 2.03, 22.41], [0.28, 8.36, 23.6], [-3.75, 4.67, 26.14], [-1.15, 12.17, 25.44], [-0.71, 5.65, 25.4], [-4.71, 4.33, 40.57], [-0.46, 10.33, 40.57], [-3.03, 10.63, 40.62], [0.67, 8.01, 40.63], [-1.78, 12.73, 39.28], [2.24, 9.89, 39.27], [0.23, 11.31, 38.26], [-0.05, 8.52, 38.08], [-2.3, 10.11, 38.08], [2.34, 8.32, 37.11], [-1.88, 2.36, 37.11], [-0.92, 12.12, 36.03], [1.38, 10.49, 36.03], [-1.18, 9.32, 35.87], [0.85, 7.89, 34.97], [-3.2, 10.75, 34.97], [-0.48, 10.31, 33.48], [-4.69, 4.35, 33.48], [-1.64, 12.63, 33.48], [2.1, 9.98, 33.48], [-3.19, 10.76, 32.0], [0.85, 7.88, 32.0], [-1.16, 9.32, 31.13], [1.36, 10.5, 30.89], [-0.91, 12.12, 30.89], [-1.87, 2.34, 29.9], [2.33, 8.33, 29.89], [-2.31, 10.17, 28.98], [-0.06, 8.51, 28.86], [0.24, 11.26, 28.45], [2.36, 9.81, 27.79], [-1.83, 12.76, 27.69], [-6.12, 14.27, 40.57], [-7.49, 12.32, 40.57], [1.19, 4.66, 40.62], [-6.36, 10.0, 40.63], [2.44, 6.76, 39.28], [-4.8, 11.87, 39.27], [-6.81, 13.3, 38.26], [-7.09, 10.51, 38.08], [1.92, 4.15, 38.08], [-4.69, 10.31, 37.11], [-3.29, 12.3, 37.11], [3.29, 6.16, 36.03], [-5.65, 12.48, 36.03], [-8.21, 11.31, 35.87], [-6.19, 9.88, 34.97], [1.02, 4.78, 34.97], [-7.51, 12.29, 33.48], [-6.09, 14.3, 33.48], [2.58, 6.66, 33.48], [-4.94, 11.97, 33.48], [1.01, 4.78, 32.01], [-6.19, 9.89, 32.01], [-8.22, 11.31, 31.14], [-5.67, 12.51, 30.87], [3.3, 6.14, 30.88], [-3.3, 12.33, 29.85], [-4.69, 10.33, 29.92], [1.89, 4.15, 28.91], [-7.06, 10.5, 28.94], [-6.81, 13.3, 28.47], [-4.76, 11.73, 27.71], [2.33, 6.83, 27.81], [-1.9, 8.3, 40.57], [-3.28, 6.36, 40.57], [-5.84, 6.65, 40.62], [-2.14, 4.03, 40.63], [-4.6, 8.75, 39.28], [-0.58, 5.91, 39.27], [-2.59, 7.33, 38.26], [-2.87, 4.54, 38.08], [-5.12, 6.14, 38.08], [-0.48, 4.35, 37.11], [0.93, 6.34, 37.11], [-3.74, 8.14, 36.03], [-1.43, 6.51, 36.03], [-3.99, 5.34, 35.87], [-1.97, 3.91, 34.97], [-6.02, 6.77, 34.97], [-3.29, 6.33, 33.48], [-1.88, 8.33, 33.48], [-4.45, 8.65, 33.48], [-0.72, 6.01, 33.48], [-6.01, 6.77, 32.01], [-1.97, 3.91, 32.01], [-4.0, 5.34, 31.14], [-1.45, 6.53, 30.89], [-3.71, 8.14, 30.89], [0.92, 6.34, 29.89], [-0.47, 4.34, 29.9], [-5.14, 6.12, 28.9], [-2.84, 4.51, 28.95], [-2.62, 7.26, 28.52], [-0.5, 5.82, 27.75], [-4.68, 8.82, 27.87], [-8.93, 10.29, 40.57], [-10.31, 8.35, 40.57], [4.0, 8.64, 40.62], [-3.55, 13.98, 40.63], [-0.38, 2.79, 39.28], [-7.61, 7.9, 39.27], [-9.62, 9.32, 38.26], [-4.27, 14.49, 38.08], [4.73, 8.12, 38.08], [-7.51, 6.34, 37.11], [-6.1, 8.32, 37.11], [0.48, 2.18, 36.03], [-8.46, 8.5, 36.03], [-5.4, 15.28, 35.87], [-3.37, 13.86, 34.97], [3.83, 8.76, 34.97], [-10.32, 8.32, 33.48], [-8.91, 10.32, 33.48], [-0.23, 2.69, 33.48], [-7.75, 8.0, 33.48], [3.83, 8.75, 32.0], [-3.37, 13.85, 31.99], [-5.38, 15.27, 31.12], [-8.48, 8.51, 30.88], [0.5, 2.17, 30.9], [-6.09, 8.32, 29.93], [-7.51, 6.33, 29.87], [4.72, 8.11, 28.97], [-4.26, 14.48, 28.83], [-9.63, 9.29, 28.51], [-7.46, 7.87, 27.84], [-0.46, 2.82, 27.74]], "relaxed_positions_A": [[-8.45, 6.74, 7.37], [-5.63, 7.99, 8.98], [-2.82, 12.26, 8.47], [-5.63, 12.11, 8.9], [-2.82, 9.81, 10.39], [-2.81, 13.5, 10.85], [-5.63, 11.93, 12.53], [-2.81, 7.96, 12.53], [-5.63, 7.96, 12.53], [-2.81, 13.92, 14.52], [-2.81, 9.94, 14.52], [-5.63, 7.96, 16.51], [-2.81, 11.93, 16.51], [-5.63, 11.93, 16.51], [-2.81, 9.94, 18.5], [-2.81, 13.92, 18.5], [-5.63, 11.93, 20.48], [-2.81, 7.96, 20.48], [-5.63, 7.96, 20.48], [-2.85, 13.71, 22.25], [-2.81, 9.68, 22.75], [-5.65, 7.44, 23.75], [-1.93, 8.92, 26.28], [-5.0, 10.54, 25.66], [-9.19, 6.27, 26.42], [2.81, 6.74, 7.37], [-0.0, 0.03, 8.98], [2.8, 4.31, 8.47], [-0.0, 4.16, 8.9], [-8.45, 9.81, 10.39], [2.82, 5.55, 10.85], [0.0, 3.98, 12.53], [-8.44, 7.96, 12.53], [0.0, 0.0, 12.53], [2.81, 5.97, 14.52], [-8.44, 9.94, 14.52], [0.0, 0.0, 16.51], [2.81, 3.98, 16.51], [0.0, 3.98, 16.51], [-8.44, 9.94, 18.5], [2.81, 5.97, 18.5], [0.0, 3.98, 20.48], [-8.44, 7.96, 20.48], [0.0, 0.0, 20.48], [2.77, 5.85, 22.48], [-8.4, 9.49, 23.18], [-5.65, 15.32, 23.73], [-8.45, 10.64, 26.04], [-0.11, 2.38, 25.43], [2.78, 8.3, 25.8], [-2.82, 6.74, 7.37], [-0.0, 7.99, 8.98], [-2.82, 4.31, 8.47], [-5.63, 4.16, 8.9], [2.8, 9.81, 10.39], [-2.81, 5.55, 10.85], [-5.63, 3.98, 12.53], [2.81, 7.96, 12.53], [0.0, 7.96, 12.53], [-2.81, 5.97, 14.52], [-2.81, 1.99, 14.52], [0.0, 7.96, 16.51], [-2.81, 3.98, 16.51], [-5.63, 3.98, 16.51], [-2.81, 1.99, 18.5], [-2.81, 5.97, 18.5], [-5.63, 3.98, 20.48], [2.81, 7.96, 20.48], [0.0, 7.96, 20.48], [-3.0, 5.81, 22.34], [-2.56, 1.99, 22.47], [0.32, 8.35, 23.56], [-3.86, 4.61, 26.12], [-1.24, 12.09, 25.42], [-0.78, 5.73, 25.39], [-4.7, 4.37, 40.6], [-0.45, 10.38, 40.6], [-3.02, 10.67, 40.65], [0.68, 8.06, 40.65], [-1.77, 12.78, 39.31], [2.25, 9.93, 39.3], [0.24, 11.35, 38.28], [-0.04, 8.57, 38.11], [-2.29, 10.16, 38.11], [2.35, 8.37, 37.14], [-1.87, 2.4, 37.14], [-0.91, 12.17, 36.06], [1.39, 10.54, 36.06], [-1.17, 9.36, 35.89], [0.86, 7.94, 34.99], [-3.19, 10.8, 35.0], [-0.47, 10.35, 33.5], [-4.68, 4.4, 33.5], [-1.63, 12.68, 33.5], [2.11, 10.03, 33.5], [-3.2, 10.8, 32.0], [0.86, 7.92, 32.01], [-1.15, 9.36, 31.16], [1.37, 10.56, 30.89], [-0.89, 12.16, 30.88], [-1.87, 2.38, 29.9], [2.33, 8.36, 29.89], [-2.32, 10.19, 28.99], [-0.05, 8.53, 28.91], [0.25, 11.29, 28.5], [2.34, 9.82, 27.78], [-1.82, 12.77, 27.7], [-6.1, 14.32, 40.6], [-7.48, 12.37, 40.6], [1.2, 4.71, 40.65], [-6.35, 10.05, 40.65], [2.45, 6.81, 39.31], [-4.78, 11.92, 39.3], [-6.79, 13.34, 38.28], [-7.07, 10.56, 38.11], [1.93, 4.19, 38.11], [-4.68, 10.36, 37.14], [-3.28, 12.35, 37.14], [3.31, 6.2, 36.06], [-5.64, 12.53, 36.06], [-8.2, 11.35, 35.89], [-6.17, 9.92, 34.99], [1.03, 4.83, 35.0], [-7.5, 12.34, 33.5], [-6.08, 14.34, 33.5], [2.59, 6.71, 33.5], [-4.92, 12.02, 33.5], [1.02, 4.83, 32.03], [-6.17, 9.92, 32.0], [-8.21, 11.37, 31.15], [-5.66, 12.57, 30.87], [3.32, 6.17, 30.87], [-3.27, 12.37, 29.88], [-4.69, 10.37, 29.89], [1.89, 4.19, 28.91], [-7.06, 10.55, 28.98], [-6.8, 13.34, 28.46], [-4.68, 11.81, 27.77], [2.36, 6.9, 27.78], [-1.89, 8.35, 40.6], [-3.26, 6.4, 40.6], [-5.83, 6.7, 40.65], [-2.13, 4.08, 40.65], [-4.58, 8.8, 39.31], [-0.57, 5.95, 39.3], [-2.58, 7.37, 38.28], [-2.86, 4.59, 38.11], [-5.1, 6.18, 38.11], [-0.46, 4.39, 37.14], [0.94, 6.38, 37.14], [-3.73, 8.19, 36.06], [-1.42, 6.56, 36.06], [-3.98, 5.39, 35.89], [-1.95, 3.96, 34.99], [-6.0, 6.82, 35.0], [-3.28, 6.37, 33.5], [-1.86, 8.38, 33.5], [-4.44, 8.7, 33.5], [-0.71, 6.05, 33.5], [-6.01, 6.84, 32.0], [-1.96, 3.95, 32.02], [-4.0, 5.4, 31.15], [-1.44, 6.57, 30.88], [-3.69, 8.18, 30.88], [0.94, 6.37, 29.89], [-0.46, 4.39, 29.9], [-5.12, 6.16, 28.86], [-2.82, 4.56, 28.97], [-2.63, 7.31, 28.5], [-0.48, 5.85, 27.72], [-4.65, 8.94, 27.75], [-8.92, 10.34, 40.6], [-10.3, 8.39, 40.6], [4.01, 8.69, 40.65], [-3.54, 14.02, 40.65], [-0.37, 2.83, 39.31], [-7.6, 7.94, 39.3], [-9.61, 9.36, 38.28], [-4.26, 14.53, 38.11], [4.74, 8.17, 38.11], [-7.5, 6.38, 37.14], [-6.09, 8.37, 37.14], [0.49, 2.22, 36.06], [-8.45, 8.55, 36.06], [-5.39, 15.33, 35.89], [-3.36, 13.9, 34.99], [3.84, 8.81, 35.0], [-10.31, 8.36, 33.5], [-8.9, 10.37, 33.5], [-0.22, 2.73, 33.5], [-7.74, 8.04, 33.5], [3.84, 8.8, 32.01], [-3.34, 13.9, 32.0], [-5.37, 15.33, 31.14], [-8.47, 8.57, 30.87], [0.52, 2.21, 30.87], [-6.07, 8.36, 29.85], [-7.48, 6.38, 29.86], [4.72, 8.15, 28.97], [-4.23, 14.54, 28.9], [-9.63, 9.35, 28.51], [-7.53, 7.88, 27.79], [-0.48, 2.88, 27.73]], "largest_force_eV_per_A": 0.063}, "notes_on_the_results": {"warnings": ["In the slab of CsPbCl₃, the elements' potentials have shifted from the bulk's by amounts that differ by 0.29 eV, and their mean places its edges.", "CsPbCl₃'s bare levels, and so the dipole, are those of its partly filled plane, and may be far from a real surface's. So may the line-up, where the crystals hardly bond.", "The Fermi level has reached r²SCAN's own valence band, whose carriers hold it back, so the barriers are less sure. The edges are read just behind the relaxed atoms.", "A negative barrier's size isn't reliable, since the edges were corrected after the charge had settled, and the k-mesh misses the band's extremum. It means that there is little or no barrier, and that the other is about the gap.", "The joined cell has rearranged, moving an atom of Pb in CsPbCl₃ by 3.6 Å, and another search could end elsewhere.", "The crystals have begun to react or mix, and the values include that. These atoms have lost at least half of their shortest bonds to their own crystal, and are bonded to the other: 3 Cl of CsPbCl₃ (from Pb to Nb) and 1 Pb of CsPbCl₃ (from Cl to Nb).", "Alone, the slab of CsPbCl₃ has rearranged, moving an atom of Cl by 3.3 Å. Its bare levels are that slab's, and the work is measured against it.", "In the joined cell, through much of the slab of CsPbCl₃, some distances between neighbours have changed by about 0.5 Å beyond any strain, so it may no longer have the structure that is named.", "The comparison with measurements had no search of the whole zone, and took every spin–orbit shift from r²SCAN, so it doesn't test how the edges of CsPbCl₃ are found here."]}, "run_times": ["structure search with the learned potential PET-MAD and D3 (203 atoms): 441 s on 16 vCPUs (AMD EPYC).", "r²SCAN+rVV10 potentials and edges of a bulk crystal in our DFT code (5 atoms): 5 s on 16 vCPUs (AMD EPYC).", "HSE06 band edges of a bulk crystal in our DFT code (5 atoms): 9 s on 16 vCPUs (AMD EPYC).", "r²SCAN+rVV10 relaxation of a slab in our DFT code, 7 runs (75 to 203 atoms): 81 to 1,373 s each on 16 vCPUs (Intel Xeon).", "r²SCAN+rVV10 single point of a slab in our DFT code, 3 runs (203 atoms): 272 to 325 s each on 60 vCPUs (Intel Xeon).", "r²SCAN+rVV10 single point of a slab in our DFT code, 4 runs (75 to 128 atoms): 97 to 209 s each on 16 vCPUs (Intel Xeon).", "HSE06 band edges of CsPbCl₃, at listed points and over the zone, in our DFT code (5 atoms): 10 s on 16 vCPUs (AMD EPYC).", "HSE06 band edges of CsPbCl₃ over the zone, without and with spin–orbit coupling, each started from r²SCAN, in our DFT code (5 atoms): 109 s on 16 vCPUs (Intel Xeon)."]}